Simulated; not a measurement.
{"formula": "RaSr3Cl8", "space_group": "I4/mmm", "property": "Bader charges", "method": {"name": "r²SCAN+rVV10, with Bader's analysis of the density", "program": "our DFT code", "known_error": "In our tests on over 100 crystals, our DFT code's and VASP's mean charges of an element differed by 0.01 e in the median, and by about 0.3 e at most, in perchlorates, where our DFT code's match a calculation with all the electrons."}, "notes": ["A Bader charge is not an oxidation state: in a salt it's usually smaller, and in an alloy it also counts how the atoms share the space.", "Our own script averages the atoms' charges, and gives any maximum of the density on a bond between two like atoms of a non-metal or metalloid to those atoms.", "The values leave out spin–orbit coupling.", "The remaining notes are on the crystal's structure and ground state.", "Nearly all the compounds of Ra from which the hull is built are copies of like elements' compounds, so a missing competing phase is likelier than usual.", "The gap of a halide in r²SCAN+rVV10 is typically 25 to 35% too narrow, by our tests."], "values": {"mean_charges_e": {"Ra": 1.65, "Sr": 1.66, "Cl": -0.83}, "mean_basin_volumes_Å3": {"Ra": 29.3, "Sr": 19.0, "Cl": 32.4}}, "structure": {"cell": {"a": 7.093, "c": 14.165}, "sites": [["Ra", "2a", 0, 0, 0], ["Sr", "2b", 0, 0, 0.5], ["Sr", "4d", 0, 0.5, 0.25], ["Cl", "16m", 0.2414, 0.2414, 0.371]], "relaxed_in": "r²SCAN+rVV10", "starting_structure": "a guess, made by putting other elements into another crystal's structure, with its cell estimated from like compounds, by learned potentials and a fit to DFT's volumes"}, "ground_state": {"method": "r²SCAN+rVV10", "program": "our DFT code", "energy_above_hull_meV_per_atom": 25, "magnetic_order": "none"}, "notes_on_the_results": {"notes": ["The basins leave out 3% of the cell, where the density is under 0.001 electrons per bohr³."]}, "run_times": {"this_property": ["Our DFT code, r²SCAN+rVV10 single point with Bader charges (12 atoms, 147 k-points): 39 s on 4 vCPUs (Intel Xeon)."]}}